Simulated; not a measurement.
{"property": "migration barrier, by several methods", "host": "GaSb", "host_structure": "zinc-blende", "defect": "interstitial Na", "charge": 1, "unpaired_electrons": 0, "definition": "The highest point of the lowest path that was found on which the guest can travel without end in at least one direction, counted from the defect's lowest form (a form is a relaxed local minimum), at a fixed charge and spin. As for diffusion in equilibrium, the path needn't pass through that form, though a guest that starts there has to get out of it first. The guest may take a host atom's site while that atom stays beside it (within 3.3 Å for the lowest form, unless the path has a lower one, and about 4.7 Å on the way, or 0.3 Å more in the larger cell). It leaves out the energy to form the defect, and any trapping at others. That path is r²SCAN's, for travel in all three dimensions. Only this charge was tried. It needn't be the stable one at a given Fermi level.", "in_every_method": "The structures are r²SCAN's, in fixed supercells on the host's r²SCAN lattice, and the other methods' values are at those. A method shares the doubts of those that it builds on. There is no zero-point, thermal or spin–orbit term, and the two functionals have no added dispersion term. The values are for supercells with no spin polarisation, and a state with opposite moments on two parts of the defect can be lower. A charged cell has a uniform background, and no correction, which would nearly cancel in a barrier.", "check_against_measurements": "The measured barriers were of guests and vacancies, mostly in silicon, all under 2.1 eV, and none of a halogen. RPA+ and CCSD(T) came no nearer than r²SCAN. The search can miss a lower form or path, which no later method would mend, and a measured barrier can include trapping or be along a harder direction.", "methods": [{"method": "r²SCAN", "program": "dft", "how": "Plane-wave PAW DFT, on the host's r²SCAN lattice, with the supercell fixed and all atoms free. Forms were relaxed from many starts and joined by climbing-image elastic bands, in r²SCAN at 420 eV, in 64 sites with 2×2×2 k-points. The search then went on from its low forms and hops in 128 sites with one mean-value k-point. In all it took 43 relaxations and 10 bands in r²SCAN. r²SCAN's barrier is from single points on the deciding structures, at 520 eV with 2×2×2 k-points. Those runs were made earlier, and aren't among the times below.", "known_error": "It missed 20 measured barriers in covalent semiconductors by 0.11 eV on average (at worst 0.75 too low).", "barrier_eV": 0.94}, {"method": "HSE06", "program": "dft", "how": "r²SCAN's value, plus the change from r²SCAN to HSE06 in self-consistent single points, in 64 sites at 520 eV with 2×2×2 k-points.", "known_error": "It missed 20 measured barriers in covalent semiconductors by 0.14 eV on average (at worst 0.76 too low).", "barrier_eV": 0.93}, {"method": "RPA+ on r²SCAN's orbitals", "program": "dft", "how": "r²SCAN's value, plus the change from r²SCAN to exact exchange with random-phase correlation and a local short-range correction, evaluated once on r²SCAN's orbitals. That is for the whole cell of 64 sites at 500 eV, without the cores' correlation, at the one k-point (½, ½, 0).", "known_error": "It missed 19 measured barriers in covalent semiconductors by 0.11 eV on average (at worst 0.78 too low). Another k-point moved its change by up to 0.24 eV in a test with a small gap, and by 0.03 or less in four others.", "barrier_eV": 0.92, "each_run_with_its_scf": ["41.9 minutes on 32 vCPUs, with 29 GiB", "38.4 minutes on 32 vCPUs, with 29 GiB"]}, {"method": "RPA+ on HSE06's orbitals", "program": "dft", "how": "HSE06's value, plus the change from HSE06 to exact exchange with random-phase correlation and a local short-range correction, evaluated once on HSE06's orbitals. That is for the whole cell of 64 sites at 500 eV, without the cores' correlation, at the one k-point (½, ½, 0).", "known_error": "It missed 20 measured barriers in covalent semiconductors by 0.11 eV on average (at worst 0.77 too low). Other k-points moved its change by up to 0.05 eV in five hops in Si and Ge.", "barrier_eV": 0.93, "each_run_with_its_scf": ["49.2 minutes on 32 vCPUs, with 37 GiB", "48.3 minutes on 32 vCPUs, with 37 GiB"]}, {"method": "CCSD(T) embedded in RPA+", "program": "dft", "how": "The value in RPA+ on HSE06's orbitals, plus the change when coupled cluster with singles, doubles and perturbative triples replaces it for a region around the defect, in the same cell and at the same k-point. It keeps about 8 to 11 virtual natural orbitals for each occupied one, with an MP2 correction for more. The rest of the crystal stays in RPA+.", "known_error": "It missed 20 measured barriers in covalent semiconductors by 0.11 eV on average (at worst 0.73 too low). A larger region or more virtual orbitals moved it by up to 0.03 eV in five simple closed-shell hops.", "why_null": "It wasn't run, since a region of whole shells, with all the nearest neighbours of the atoms that change, would have over about 48 occupied orbitals, the limit that was set for these machines' memory.", "barrier_eV": null}], "structures": {"about": "r²SCAN's places in the smaller cell, in Å, of the atoms near the change, at the minimum and then at the saddle, where like atoms are paired by nearness. The saddle needn't lie beside the minimum, so the arrows needn't show a single hop, and an atom's periodic image may be nearer to the guest than the place that is shown.", "unit_cell_ang": [[6.132, 0.0, 0.0], [0.0, 6.132, 0.0], [0.0, 0.0, 6.132]], "supercell_ang": [[0.0, 0.0, 12.265], [12.265, 0.0, 0.0], [0.0, 12.265, 0.0]], "atoms": ["Na 0.00 0.00 0.00 → -0.83 -0.83 0.83", "Ga -1.61 -1.61 -1.61 → -1.62 -1.61 -1.67", "Ga -1.61 1.61 1.61 → -1.62 1.67 1.61", "Ga 1.61 -1.61 1.61 → 1.67 -1.62 1.61", "Sb 0.00 -3.10 0.00 → 0.10 -3.22 -0.10", "Sb -3.11 0.00 0.00 → -3.22 0.10 -0.10", "Sb 0.00 0.00 3.10 → 0.10 0.10 3.22", "Ga 1.61 1.61 -1.61 → 1.50 1.50 -1.51", "Sb 3.10 0.00 0.00 → 3.07 -0.02 0.02", "Sb 0.00 0.00 -3.10 → -0.02 -0.02 -3.07", "Sb 0.00 3.11 0.00 → -0.02 3.07 0.02"]}, "run_times": ["r²SCAN single point, in the DFT code, 2 runs (65 atoms): 31 to 36 s each on 16 vCPUs (AMD EPYC).", "HSE06 single point, in the DFT code, 2 runs (65 atoms): 220 to 250 s each on 16 vCPUs (AMD EPYC).", "RPA+ single point on r²SCAN's orbitals, in the DFT code, 2 runs (65 atoms): 2,307 to 2,512 s each on 32 vCPUs (AMD EPYC).", "RPA+ single point on HSE06's orbitals, in the DFT code, 2 runs (65 atoms): 2,900 to 2,953 s each on 32 vCPUs (AMD EPYC)."]}